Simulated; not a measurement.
{"material": "Fm-3m LaMg₃(100) on C2/c Y₂MoO₆(100)", "family": "metals on semiconductors and insulators", "design": {"substrate": "Y2MoO6", "film": "LaMg3", "fit": 1}, "method": "One abrupt interface between two stoichiometric slabs in vacuum, at 0 K, with the film strained to the substrate. Indices are on the axes of each space group's standard setting. Each crystal was relaxed beforehand in r²SCAN+rVV10 in VASP. The learned potential PET-MAD ranked its faces and endings, and with D3 chose the arrangement, and but for magnetic metals and some other magnets set the film's thinning and inner displacements and each slab's far face, which DFT holds as they are. r²SCAN+rVV10 in our DFT code (PAW, 480 eV, dipole correction) relaxed up to 6 Å on each side of the interface, and the same atoms of each slab alone, for up to three pairs of endings. The values are those of the pair with the highest work of separation less the cost of its two cuts, which is the potential's less what the bare slabs gain in DFT. Band edges are those of the unstrained bulk crystals in HSE06, plus any spin–orbit shift from r²SCAN in VASP, lined up by the atoms' potentials in each slab's middle, and followed to the interface along any field there.", "check_against_measurements": {"summary": "The barriers were compared with published measurements on 249 pairs, whatever face was measured and with a pair's two barriers related by its measured gap, and were 0.45 eV off for electrons and 0.53 for holes (root mean square), with the largest misses on wide gaps. Their differences between two substrates under one metal beat predicting none, though for electrons only narrowly without the gaps of over 5 eV, but those between two metals on one substrate didn't: they were 0.44 eV off against 0.38, though 70% of those measured at 0.2 eV or more had the right sign. The works were compared with those of 62 pairs, mostly from liquid drops on ceramics or glass and then raised by 28% (the median by which the solid metals' calculated surface energies exceed their liquids' measured surface tensions), and were 0.76 J/m² too high on average, most of all on nitrides, SiC and diamond, and their differences were worse than predicting none (1.04 against 0.54 J/m²). The dipole is unchecked. Where two metals' barriers were calculated to differ by 0.65 eV or more, the measured difference was typically a third of that, so a ranking of metals is the calculation's, and may not hold in real contacts. The 25 electron barriers that were calculated at 0.6 eV or less, with 1.5 eV or more for holes, were 0.5 eV too low on average. About a fifth of the library was added after this comparison: most of its magnets, ordered alloys and semimetals, every crystal of over 24 atoms, and those with Pr, Nd or a noble gas. Eleven electron barriers with those metals, seven of them Cr's, were then 0.77 eV off, or 0.43 without Cr on BN, which was 2.2 eV too low. Three more were stopped unfinished.", "properties": {"electron barrier": {"bar": "missed, with an error in a change of substrate of 0.63 eV, against a bar of 0.40 and 1.31 for predicting no change", "least_change_taken_as_resolved": "0.65 eV"}, "hole barrier": {"bar": "missed, with an error in a change of substrate of 0.80 eV, against a bar of 0.40 and 1.71 for predicting no change", "least_change_taken_as_resolved": "0.8 eV"}}, "failed": {"a barrier's change between two metals on one substrate": "an error of 0.44 eV, against a bar of 0.40 and 0.38 for predicting no change", "work of separation": "an error in a change of 1.04 J/m², against a bar of 0.45 and 0.54 for predicting no change"}}, "known_limit": "Against measurements of liquid metals on crystals with a gap, this method's works of separation did worse than predicting no change. They are those of ideal, clean faces, and can be many times the measured ones, above all on diamond, SiC and nitrides.", "warnings": ["Only those faces of Y₂MoO₆ that have small cells were tried, so it may have one of lower energy.", "Nothing tests how far the two crystals would react in time, or whether this interface could be grown. Other faces, endings or oxygen contents can give very different values."], "caution": "Some of these results are doubtful; see the notes after them.", "substrate": {"formula": "Y2MoO6", "space_group": "C2/c", "lattice_lengths_A": [16.307, 10.98, 5.335], "face": "(100)", "cells_in_the_ending": 1, "outer_planes_before_relaxing": "O₄, Y₂Mo₂ at 1.1 Å, O₄ at 2.1 Å, O₄ at 2.5 Å", "on_the_relaxed_bare_face": "each element's outermost atom lies at a depth of 0.0 Å for O, 1.1 Å for Mo and 1.3 Å for Y", "hse06_gap_eV": 3.33, "r2scan_rvv10_gap_without_spin_orbit_coupling_eV": 2.3, "spin_orbit_coupling_included": true, "bare_ionisation_energy_eV": 6.96, "bare_electron_affinity_eV": 3.63}, "film": {"formula": "LaMg3", "space_group": "Fm-3m", "lattice_lengths_A": [7.47, 7.47, 7.47], "face": "(100)", "cells_in_the_ending": 1, "outer_planes_before_relaxing": "LaMg, Mg₂ at 1.9 Å", "on_the_relaxed_bare_face": "each element's outermost atom lies at a depth of 0.0 Å for La and 0.2 Å for Mg", "note": "The lattice lengths are the unstrained crystal's, and the bare levels the strained film's.", "bare_work_function_eV": 3.14}, "fit": "2 cells of LaMg₃(100) on 1 of Y₂MoO₆(100), with [011] along [001], in 58.6 Å² and 140 atoms; the film is strained by +4.0% and +1.0% in the plane and −2.1% along its normal", "values": {"electron_barrier_eV": 0.34, "hole_barrier_eV": 2.99, "work_of_separation_J_per_m2": 2.26, "shortest_distance_across_A": 1.95, "interface_dipole_eV": -0.84}, "standard_errors": {"electron_barrier_eV": 0.2, "hole_barrier_eV": 0.2, "interface_dipole_eV": 0.2}, "definitions": {"electron_barrier_eV": "The substrate's conduction edge less the Fermi level.", "hole_barrier_eV": "The Fermi level less the substrate's valence edge.", "work_of_separation_J_per_m2": "The energy to part the interface into two relaxed slabs, with the film still strained.", "shortest_distance_across_A": "The shortest distance between an atom of the substrate and one of the film.", "interface_dipole_eV": "How far joining raises the film's levels against the substrate's, from where a common vacuum level puts them.", "standard_errors": "Rough allowances for tied endings, a field in a slab, charge in r²SCAN's bands or a semimetal's gap on the k-mesh. They aren't statistical, and leave out the method's own error."}, "search": ["the learned potential PET-MAD, with D3's dispersion, relaxed 32 placings of 2 pairs of endings, and has a work of separation of 2.57 J/m² for this one", "Y₂MoO₆ ends, before relaxing and in one cell of its face, in O₄, Y₂Mo₂ at 1.1 Å, O₄ at 2.1 Å, O₄ at 2.5 Å", "LaMg₃ ends, before relaxing and in one cell of its face, in LaMg, Mg₂ at 1.9 Å"], "other_endings": ["in the same DFT with LaMg₃ ending in Mg₂, LaMg at 1.9 Å, which ranks 0.18 J/m² behind: electron barrier 0.32 eV, hole barrier 3.01 eV, dipole −0.51 eV and work of separation 2.08 J/m², with a bare work function of 3.44 eV for LaMg₃ and Mg–O nearest across (its joined cell's furthest atom, of O, moved 2.15 Å; less sure, for charge in r²SCAN's own bands and a rearranged joined cell)"], "bonding": "shortest distance across 1.95 Å (Mg–O, the film's atom first); contacts within 1.17 times their covalent radii and 0.7 Å of both atoms' shortest: Mg–O 10.2 per nm² at 1.95–2.21 Å, La–O 11.9 per nm² at 2.34–2.56 Å, La–Mo 1.7 per nm² at 3.01 Å", "structure": {"cell_A": [[5.335, 0.0, 0.0], [0.0, 10.98, 0.0], [0.0, 0.0, 50.4]], "symbols": "O O O O Y Y Mo Mo O O O O O O O O Y Y Y Y O O O O O O O O Mo Mo Y Y O O O O O O O O Y Y Mo Mo O O O O O O O O Y Y Y Y O O O O O O O O Mo Mo Y Y O O O O O O O O Y Y Mo Mo O O O O O O O O Y Y Y Y O O O O O O O O Mo Mo Y Y O O O O Mg Mg La Mg Mg Mg La Mg Mg Mg La Mg Mg Mg La Mg Mg Mg La Mg Mg Mg La Mg Mg Mg La Mg Mg Mg La Mg", "substrate_atoms": 108, "positions_from_the_learned_potential_A": [[0.94, 5.98, 6.9], [3.6, 5.01, 6.89], [2.69, 8.1, 6.99], [0.02, 2.88, 6.99], [4.08, 9.48, 8.19], [1.41, 1.5, 8.18], [1.72, 6.98, 8.01], [4.39, 4.0, 8.01], [0.35, 7.93, 8.8], [3.02, 3.05, 8.8], [0.26, 10.81, 9.01], [2.93, 0.17, 9.01], [2.49, 5.89, 9.28], [5.16, 5.09, 9.27], [3.06, 8.44, 9.63], [0.4, 2.54, 9.63], [4.23, 1.21, 10.58], [1.56, 9.77, 10.58], [4.27, 6.88, 10.54], [1.6, 4.1, 10.54], [2.84, 2.59, 11.68], [0.17, 8.39, 11.68], [3.38, 5.15, 11.81], [0.71, 5.83, 11.81], [0.27, 0.19, 11.96], [2.94, 10.79, 11.97], [0.08, 3.07, 12.21], [2.74, 7.91, 12.21], [4.01, 3.94, 12.96], [1.34, 7.04, 12.96], [1.73, 1.27, 13.19], [4.4, 9.71, 13.19], [2.78, 3.24, 14.12], [0.12, 7.74, 14.12], [4.83, 4.93, 14.22], [2.16, 6.05, 14.22], [3.52, 0.56, 14.67], [0.85, 10.42, 14.67], [0.23, 2.25, 14.77], [2.89, 8.73, 14.77], [1.28, 4.22, 15.7], [3.95, 6.76, 15.7], [4.33, 1.55, 15.93], [1.67, 9.43, 15.93], [2.94, 2.42, 16.68], [0.27, 8.56, 16.68], [2.73, 5.29, 16.9], [0.07, 5.69, 16.9], [4.98, 0.34, 17.08], [2.31, 10.64, 17.08], [0.18, 2.9, 17.19], [2.85, 8.08, 17.19], [1.45, 6.67, 18.32], [4.12, 4.31, 18.32], [1.45, 1.48, 18.32], [4.12, 9.5, 18.32], [0.05, 8.08, 19.45], [2.72, 2.9, 19.45], [0.59, 10.64, 19.56], [3.26, 0.34, 19.56], [2.83, 5.69, 19.74], [0.16, 5.29, 19.74], [2.63, 8.56, 19.95], [5.3, 2.42, 19.95], [1.23, 9.43, 20.71], [3.9, 1.55, 20.71], [4.28, 6.76, 20.93], [1.61, 4.22, 20.93], [0.0, 8.73, 21.87], [2.67, 2.25, 21.87], [2.04, 10.42, 21.96], [4.71, 0.56, 21.96], [0.74, 6.05, 22.41], [3.4, 4.93, 22.41], [2.78, 7.74, 22.51], [0.11, 3.24, 22.51], [3.83, 9.71, 23.45], [1.17, 1.27, 23.45], [1.55, 7.04, 23.67], [4.22, 3.94, 23.67], [0.18, 7.93, 24.41], [2.95, 2.95, 24.41], [5.28, 10.82, 24.65], [2.62, 0.18, 24.62], [2.1, 5.84, 24.95], [4.77, 5.16, 24.92], [2.77, 8.38, 24.94], [0.21, 2.65, 25.09], [4.02, 1.23, 25.9], [1.36, 9.79, 25.96], [3.88, 6.9, 26.12], [1.07, 4.24, 26.35], [2.9, 2.98, 27.14], [0.05, 8.26, 27.07], [2.3, 5.47, 28.02], [5.01, 5.66, 27.77], [0.06, 0.15, 27.41], [2.74, 10.94, 27.34], [0.32, 3.16, 28.38], [2.63, 8.09, 27.72], [3.83, 4.1, 28.38], [1.13, 7.15, 28.4], [1.56, 1.35, 28.46], [4.14, 9.63, 28.32], [3.05, 2.56, 29.68], [5.03, 7.93, 29.59], [4.23, 4.83, 30.32], [1.92, 6.85, 30.37], [4.07, 9.63, 43.47], [1.39, 6.88, 43.51], [4.06, 6.89, 41.58], [1.4, 9.63, 41.63], [1.4, 6.89, 39.75], [4.07, 9.64, 39.82], [1.4, 9.63, 38.01], [4.06, 6.89, 38.01], [4.06, 9.63, 36.16], [1.4, 6.89, 36.22], [4.11, 6.89, 34.46], [1.35, 9.58, 34.42], [1.48, 6.62, 32.61], [3.94, 9.63, 32.72], [1.24, 9.18, 30.86], [3.92, 6.78, 30.69], [4.07, 4.14, 43.47], [1.39, 1.39, 43.51], [4.06, 1.4, 41.58], [1.4, 4.14, 41.63], [1.4, 1.4, 39.75], [4.07, 4.15, 39.82], [1.4, 4.14, 38.01], [4.06, 1.4, 38.01], [4.06, 4.14, 36.16], [1.4, 1.4, 36.22], [4.03, 1.44, 34.4], [1.42, 4.09, 34.32], [1.29, 1.36, 32.45], [4.15, 4.22, 32.31], [1.47, 4.42, 30.13], [3.92, 1.24, 30.87]], "relaxed_positions_A": [[0.94, 5.98, 6.9], [3.6, 5.01, 6.89], [2.69, 8.1, 6.99], [0.02, 2.88, 6.99], [4.08, 9.48, 8.19], [1.41, 1.5, 8.18], [1.72, 6.98, 8.01], [4.39, 4.0, 8.01], [0.35, 7.93, 8.8], [3.02, 3.05, 8.8], [0.26, 10.81, 9.01], [2.93, 0.17, 9.01], [2.49, 5.89, 9.28], [5.16, 5.09, 9.27], [3.06, 8.44, 9.63], [0.4, 2.54, 9.63], [4.23, 1.21, 10.58], [1.56, 9.77, 10.58], [4.27, 6.88, 10.54], [1.6, 4.1, 10.54], [2.84, 2.59, 11.68], [0.17, 8.39, 11.68], [3.38, 5.15, 11.81], [0.71, 5.83, 11.81], [0.27, 0.19, 11.96], [2.94, 10.79, 11.97], [0.08, 3.07, 12.21], [2.74, 7.91, 12.21], [4.01, 3.94, 12.96], [1.34, 7.04, 12.96], [1.73, 1.27, 13.19], [4.4, 9.71, 13.19], [2.78, 3.24, 14.12], [0.12, 7.74, 14.12], [4.83, 4.93, 14.22], [2.16, 6.05, 14.22], [3.52, 0.56, 14.67], [0.85, 10.42, 14.67], [0.23, 2.25, 14.77], [2.89, 8.73, 14.77], [1.28, 4.22, 15.7], [3.95, 6.76, 15.7], [4.33, 1.55, 15.93], [1.67, 9.43, 15.93], [2.94, 2.42, 16.68], [0.27, 8.56, 16.68], [2.73, 5.29, 16.9], [0.07, 5.69, 16.9], [4.98, 0.34, 17.08], [2.31, 10.64, 17.08], [0.18, 2.9, 17.19], [2.85, 8.08, 17.19], [1.45, 6.67, 18.32], [4.12, 4.31, 18.32], [1.45, 1.48, 18.32], [4.12, 9.5, 18.32], [0.05, 8.08, 19.45], [2.72, 2.9, 19.45], [0.59, 10.64, 19.56], [3.26, 0.34, 19.56], [2.83, 5.69, 19.74], [0.16, 5.29, 19.74], [2.63, 8.56, 19.95], [5.3, 2.42, 19.95], [1.23, 9.43, 20.71], [3.9, 1.55, 20.71], [4.28, 6.76, 20.93], [1.61, 4.22, 20.93], [0.0, 8.73, 21.87], [2.67, 2.25, 21.87], [2.04, 10.42, 21.96], [4.71, 0.56, 21.96], [0.74, 6.05, 22.41], [3.4, 4.93, 22.41], [2.78, 7.74, 22.51], [0.11, 3.24, 22.51], [3.83, 9.71, 23.45], [1.17, 1.27, 23.45], [1.55, 7.04, 23.67], [4.22, 3.94, 23.67], [0.17, 7.93, 24.4], [2.95, 2.93, 24.37], [5.28, 10.81, 24.63], [2.62, 0.18, 24.61], [2.1, 5.85, 24.96], [4.76, 5.15, 24.92], [2.76, 8.4, 24.91], [0.21, 2.65, 25.09], [4.02, 1.23, 25.91], [1.38, 9.78, 25.98], [3.88, 6.93, 26.12], [1.04, 4.26, 26.35], [2.88, 3.0, 27.08], [0.07, 8.26, 27.08], [2.3, 5.48, 28.06], [4.95, 5.6, 27.75], [0.06, 0.14, 27.41], [2.74, 10.97, 27.33], [0.25, 3.16, 28.36], [2.62, 8.12, 27.63], [3.74, 4.12, 28.38], [1.13, 7.16, 28.41], [1.54, 1.37, 28.44], [4.11, 9.61, 28.33], [3.02, 2.62, 29.64], [4.97, 7.87, 29.6], [4.23, 4.83, 30.36], [1.88, 6.78, 30.46], [4.03, 9.68, 43.57], [1.35, 6.93, 43.61], [4.02, 6.94, 41.68], [1.36, 9.68, 41.73], [1.36, 6.94, 39.85], [4.03, 9.69, 39.92], [1.36, 9.68, 38.12], [4.02, 6.94, 38.12], [4.02, 9.68, 36.26], [1.36, 6.94, 36.32], [4.07, 6.96, 34.46], [1.3, 9.66, 34.48], [1.45, 6.61, 32.62], [3.85, 9.72, 32.7], [1.15, 9.12, 30.88], [3.87, 6.75, 30.76], [4.03, 4.19, 43.57], [1.35, 1.44, 43.61], [4.02, 1.45, 41.68], [1.36, 4.19, 41.73], [1.36, 1.45, 39.85], [4.03, 4.2, 39.92], [1.36, 4.19, 38.12], [4.02, 1.45, 38.12], [4.02, 4.19, 36.26], [1.36, 1.45, 36.32], [4.0, 1.47, 34.44], [1.38, 4.09, 34.38], [1.28, 1.36, 32.43], [4.09, 4.2, 32.34], [1.35, 4.4, 30.18], [3.93, 1.32, 30.86]], "largest_force_eV_per_A": 0.078}, "notes_on_the_results": {"warnings": ["The Fermi level has reached r²SCAN's own conduction band, whose carriers hold it back, so the barriers are less sure. The edges are read just behind the relaxed atoms."]}, "run_times": ["structure search with the learned potential PET-MAD and D3 (140 atoms): 481 s on 16 vCPUs (AMD EPYC).", "r²SCAN+rVV10 potentials and edges of a bulk crystal in our DFT code (36 atoms): 29 s on 16 vCPUs (Intel Xeon).", "HSE06 band edges of a bulk crystal in our DFT code (36 atoms): 14 s on 60 vCPUs (AMD EPYC).", "r²SCAN+rVV10 relaxation of a slab in our DFT code, 5 runs (32 to 140 atoms): 48 to 837 s each on 16 vCPUs (AMD EPYC).", "r²SCAN+rVV10 single point of a slab in our DFT code, 5 runs (32 to 140 atoms): 42 to 409 s each on 16 vCPUs (AMD EPYC)."]}